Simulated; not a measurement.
{"material": "I4/m Ti₅Te₄(100) on F-43m GaSb(110)", "family": "metals on semiconductors and insulators", "design": {"substrate": "GaSb", "film": "Ti5Te4", "fit": 1}, "method": "One abrupt interface between two stoichiometric slabs in vacuum, at 0 K, with the film strained to the substrate. Indices are on the axes of each space group's standard setting. Each crystal was relaxed beforehand in r²SCAN+rVV10 in VASP. The learned potential PET-MAD ranked its faces and endings, and with D3 chose the arrangement, and but for magnetic metals and some other magnets set the film's thinning and inner displacements and each slab's far face, which DFT holds as they are. r²SCAN+rVV10 in our DFT code (PAW, 480 eV, dipole correction) relaxed up to 6 Å on each side of the interface, and the same atoms of each slab alone, for up to three pairs of endings. The values are those of the pair with the highest work of separation less the cost of its two cuts, which is the potential's less what the bare slabs gain in DFT. Band edges are those of the unstrained bulk crystals in HSE06, plus any spin–orbit shift from r²SCAN in VASP, lined up by the atoms' potentials in each slab's middle, and followed to the interface along any field there.", "check_against_measurements": {"summary": "The barriers were compared with published measurements on 249 pairs, whatever face was measured and with a pair's two barriers related by its measured gap, and were 0.45 eV off for electrons and 0.53 for holes (root mean square), with the largest misses on wide gaps. Their differences between two substrates under one metal beat predicting none, though for electrons only narrowly without the gaps of over 5 eV, but those between two metals on one substrate didn't: they were 0.44 eV off against 0.38, though 70% of those measured at 0.2 eV or more had the right sign. The works were compared with those of 62 pairs, mostly from liquid drops on ceramics or glass and then raised by 28% (the median by which the solid metals' calculated surface energies exceed their liquids' measured surface tensions), and were 0.76 J/m² too high on average, most of all on nitrides, SiC and diamond, and their differences were worse than predicting none (1.04 against 0.54 J/m²). The dipole is unchecked. Where two metals' barriers were calculated to differ by 0.65 eV or more, the measured difference was typically a third of that, so a ranking of metals is the calculation's, and may not hold in real contacts. The 25 electron barriers that were calculated at 0.6 eV or less, with 1.5 eV or more for holes, were 0.5 eV too low on average. About a fifth of the library was added after this comparison: most of its magnets, ordered alloys and semimetals, every crystal of over 24 atoms, and those with Pr, Nd or a noble gas. Eleven electron barriers with those metals, seven of them Cr's, were then 0.77 eV off, or 0.43 without Cr on BN, which was 2.2 eV too low. Three more were stopped unfinished.", "properties": {"electron barrier": {"bar": "missed, with an error in a change of substrate of 0.63 eV, against a bar of 0.40 and 1.31 for predicting no change", "least_change_taken_as_resolved": "0.65 eV"}, "hole barrier": {"bar": "missed, with an error in a change of substrate of 0.80 eV, against a bar of 0.40 and 1.71 for predicting no change", "least_change_taken_as_resolved": "0.8 eV"}}, "failed": {"a barrier's change between two metals on one substrate": "an error of 0.44 eV, against a bar of 0.40 and 0.38 for predicting no change", "work of separation": "an error in a change of 1.04 J/m², against a bar of 0.45 and 0.54 for predicting no change"}}, "known_limit": "Against measurements of liquid metals on crystals with a gap, this method's works of separation did worse than predicting no change. They are those of ideal, clean faces, and can be many times the measured ones, above all on diamond, SiC and nitrides. Our DFT code often warns that a k-mesh, which is shifted off Γ, lacks the crystal's symmetry. For 107 bulk crystals with that warning, the HSE06 gaps were within 0.1 eV of VASP's. Its effect on the slabs is untested.", "warnings": ["Nothing tests how far the two crystals would react in time, or whether this interface could be grown. Other faces, endings or oxygen contents can give very different values."], "substrate": {"formula": "GaSb", "space_group": "F-43m", "lattice_lengths_A": [6.11, 6.11, 6.11], "face": "(110)", "cells_in_the_ending": 1, "outer_planes_before_relaxing": "GaSb, GaSb at 2.2 Å", "on_the_relaxed_bare_face": "each element's outermost atom lies at a depth of 0.0 Å for Sb and 0.8 Å for Ga", "hse06_gap_eV": 0.61, "r2scan_rvv10_gap_without_spin_orbit_coupling_eV": 0.49, "spin_orbit_coupling_included": true, "bare_ionisation_energy_eV": 4.57, "bare_electron_affinity_eV": 3.96}, "film": {"formula": "Ti5Te4", "space_group": "I4/m", "lattice_lengths_A": [10.152, 10.152, 3.738], "face": "(100)", "cells_in_the_ending": 1, "outer_planes_before_relaxing": "Te, Ti at 0.9 Å, Ti at 1.6 Å, Te at 2.2 Å", "on_the_relaxed_bare_face": "each element's outermost atom lies at a depth of 0.0 Å for Te and 1.1 Å for Ti", "note": "The lattice lengths are the unstrained crystal's, and the bare levels the strained film's.", "bare_work_function_eV": 3.79}, "fit": "2 cells of Ti₅Te₄(100) on 3 of GaSb(110), with [001] along [1-1-2], in 79.2 Å² and 120 atoms; the film is strained by +4.2% and +0.1% in the plane and −2.4% along its normal", "values": {"electron_barrier_eV": 0.54, "hole_barrier_eV": 0.07, "work_of_separation_J_per_m2": 0.35, "shortest_distance_across_A": 2.73, "interface_dipole_eV": -0.71}, "standard_errors": {}, "definitions": {"electron_barrier_eV": "The substrate's conduction edge less the Fermi level.", "hole_barrier_eV": "The Fermi level less the substrate's valence edge.", "work_of_separation_J_per_m2": "The energy to part the interface into two relaxed slabs, with the film still strained.", "shortest_distance_across_A": "The shortest distance between an atom of the substrate and one of the film.", "interface_dipole_eV": "How far joining raises the film's levels against the substrate's, from where a common vacuum level puts them."}, "search": ["the learned potential PET-MAD, with D3's dispersion, relaxed 32 placings, and has a work of separation of 0.37 J/m² for this one", "GaSb ends, before relaxing and in one cell of its face, in GaSb, GaSb at 2.2 Å", "Ti₅Te₄ ends, before relaxing and in one cell of its face, in Te, Ti at 0.9 Å, Ti at 1.6 Å, Te at 2.2 Å"], "other_endings": [], "bonding": "shortest distance across 2.73 Å (Ti–Ga, the film's atom first); contacts within 1.17 times their covalent radii and 0.7 Å of both atoms' shortest: Ti–Ga 1.3 per nm² at 2.73 Å, Te–Ga 1.3 per nm² at 2.87 Å, Ti–Sb 1.3 per nm² at 2.91 Å, Te–Sb 1.3 per nm² at 2.95 Å", "structure": {"cell_A": [[4.32, 6.11, 0.0], [-8.64, 6.11, 0.0], [0.0, 0.0, 53.76]], "symbols": "Ga Sb Ga Sb Ga Sb Ga Sb Ga Sb Ga Sb Ga Sb Ga Sb Ga Sb Ga Sb Ga Sb Ga Sb Ga Sb Ga Sb Ga Sb Ga Sb Ga Sb Ga Sb Ga Sb Ga Sb Ga Sb Ga Sb Ga Sb Ga Sb Ga Sb Ga Sb Ga Sb Ga Sb Ga Sb Ga Sb Ga Sb Ga Sb Ga Sb Te Ti Ti Te Ti Te Ti Ti Te Te Ti Ti Te Ti Te Ti Ti Te Te Ti Ti Te Ti Te Ti Ti Te Te Ti Ti Te Ti Te Ti Ti Te Te Ti Ti Te Ti Te Ti Ti Te Te Ti Ti Te Ti Te Ti Ti Te", "substrate_atoms": 66, "positions_from_the_learned_potential_A": [[-0.01, 6.57, 7.94], [-2.17, 7.85, 7.16], [-2.16, 9.14, 9.5], [-4.32, 4.57, 9.63], [-4.32, 6.12, 11.77], [-2.16, 7.66, 11.74], [-2.16, 9.16, 13.92], [-4.32, 10.69, 13.92], [-4.32, 6.11, 16.08], [-2.16, 7.64, 16.08], [-2.16, 9.16, 18.24], [-4.32, 10.69, 18.24], [-4.32, 6.11, 20.4], [-2.16, 7.64, 20.4], [-2.16, 9.16, 22.56], [-4.32, 10.69, 22.56], [-4.3, 6.06, 24.77], [-2.18, 7.65, 24.75], [-2.15, 9.06, 27.01], [-4.27, 10.69, 26.78], [-4.33, 5.74, 29.32], [-2.3, 7.63, 29.27], [-4.33, 6.57, 7.94], [-6.49, 7.85, 7.16], [-6.48, 9.14, 9.5], [-4.32, 10.68, 9.63], [0.0, 0.01, 11.77], [-6.48, 7.66, 11.74], [-6.48, 9.16, 13.92], [0.0, 4.58, 13.92], [0.0, 0.0, 16.08], [-6.48, 7.64, 16.08], [2.16, 3.05, 18.24], [0.0, 4.58, 18.24], [0.0, 0.0, 20.4], [-6.48, 7.64, 20.4], [-6.48, 9.16, 22.56], [0.0, 4.58, 22.56], [-0.0, 0.03, 24.66], [-6.47, 7.62, 24.67], [2.14, 3.29, 26.64], [-0.07, 4.65, 26.92], [-0.06, 0.32, 28.63], [-6.29, 7.45, 28.31], [-0.01, 0.46, 7.94], [-2.17, 1.74, 7.16], [-2.16, 3.03, 9.5], [0.0, 4.57, 9.63], [0.0, 6.12, 11.77], [-2.16, 1.55, 11.74], [-2.16, 3.05, 13.92], [-4.32, 4.58, 13.92], [0.0, 6.11, 16.08], [2.16, 7.64, 16.08], [-2.16, 3.05, 18.24], [-4.32, 4.58, 18.24], [0.0, 6.11, 20.4], [2.16, 7.64, 20.4], [-2.16, 3.05, 22.56], [-4.32, 4.58, 22.56], [-0.02, 6.13, 24.71], [-2.16, 1.54, 24.76], [-2.17, 2.96, 27.03], [-4.31, 4.5, 26.94], [0.05, 6.57, 28.76], [-2.08, 1.76, 29.44], [-4.61, 7.55, 46.6], [-4.91, 10.06, 45.42], [-2.66, 8.46, 44.82], [1.19, 3.45, 44.38], [-5.12, 7.92, 43.67], [-2.73, 6.22, 43.17], [2.97, 4.49, 42.44], [-2.99, 8.7, 41.87], [0.79, 6.03, 41.59], [-5.63, 8.27, 40.86], [-1.8, 5.57, 40.63], [0.81, 3.74, 40.03], [-2.05, 8.03, 39.37], [0.28, 6.39, 38.77], [2.61, 4.74, 38.17], [-2.39, 5.98, 37.5], [2.36, 7.21, 36.9], [-4.58, 7.53, 36.67], [-0.23, 6.75, 35.93], [-5.06, 10.15, 35.68], [-2.4, 8.31, 35.05], [1.16, 3.48, 34.35], [-5.06, 7.89, 33.89], [-2.77, 6.26, 33.14], [-5.34, 10.46, 32.77], [-3.13, 8.69, 31.87], [-5.77, 8.38, 31.02], [-2.45, 10.61, 46.6], [-7.07, 7.0, 45.42], [-4.82, 5.41, 44.82], [3.35, 6.51, 44.38], [-2.96, 10.98, 43.67], [-0.57, 9.27, 43.17], [0.81, 1.43, 42.44], [-5.15, 5.65, 41.87], [-1.37, 2.98, 41.59], [-3.47, 11.33, 40.86], [0.36, 8.62, 40.63], [2.97, 6.79, 40.03], [-4.21, 4.98, 39.37], [-1.88, 3.34, 38.77], [0.45, 1.69, 38.17], [-0.23, 9.04, 37.5], [0.2, 4.16, 36.9], [-2.44, 10.6, 36.67], [-2.39, 3.69, 35.93], [-7.2, 7.12, 35.68], [-4.59, 5.23, 35.05], [3.31, 6.54, 34.41], [-2.91, 10.93, 33.87], [-0.65, 9.33, 33.06], [-7.58, 7.28, 32.77], [-5.2, 5.78, 31.94], [-3.42, 11.28, 30.93]], "relaxed_positions_A": [[-0.01, 6.57, 7.94], [-2.17, 7.85, 7.16], [-2.16, 9.14, 9.5], [-4.32, 4.57, 9.63], [-4.32, 6.12, 11.77], [-2.16, 7.66, 11.74], [-2.16, 9.16, 13.92], [-4.32, 10.69, 13.92], [-4.32, 6.11, 16.08], [-2.16, 7.64, 16.08], [-2.16, 9.16, 18.24], [-4.32, 10.69, 18.24], [-4.32, 6.11, 20.4], [-2.16, 7.64, 20.4], [-2.16, 9.16, 22.56], [-4.32, 10.69, 22.56], [-4.31, 6.06, 24.76], [-2.19, 7.65, 24.74], [-2.15, 9.07, 26.99], [-4.29, 10.67, 26.81], [-4.3, 5.72, 29.32], [-2.33, 7.66, 29.26], [-4.33, 6.57, 7.94], [-6.49, 7.85, 7.16], [-6.48, 9.14, 9.5], [-4.32, 10.68, 9.63], [0.0, 0.01, 11.77], [-6.48, 7.66, 11.74], [-6.48, 9.16, 13.92], [0.0, 4.58, 13.92], [0.0, 0.0, 16.08], [-6.48, 7.64, 16.08], [2.16, 3.05, 18.24], [0.0, 4.58, 18.24], [0.0, 0.0, 20.4], [-6.48, 7.64, 20.4], [-6.48, 9.16, 22.56], [0.0, 4.58, 22.56], [0.01, 0.01, 24.68], [-6.47, 7.63, 24.68], [2.11, 3.24, 26.68], [-0.08, 4.65, 26.91], [-0.11, 0.31, 28.65], [-6.32, 7.37, 28.34], [-0.01, 0.46, 7.94], [-2.17, 1.74, 7.16], [-2.16, 3.03, 9.5], [0.0, 4.57, 9.63], [0.0, 6.12, 11.77], [-2.16, 1.55, 11.74], [-2.16, 3.05, 13.92], [-4.32, 4.58, 13.92], [0.0, 6.11, 16.08], [2.16, 7.64, 16.08], [-2.16, 3.05, 18.24], [-4.32, 4.58, 18.24], [0.0, 6.11, 20.4], [2.16, 7.64, 20.4], [-2.16, 3.05, 22.56], [-4.32, 4.58, 22.56], [-0.02, 6.14, 24.71], [-2.15, 1.53, 24.75], [-2.19, 2.98, 26.99], [-4.33, 4.52, 26.92], [0.01, 6.59, 28.73], [-2.13, 1.79, 29.43], [-4.6, 7.56, 46.6], [-4.9, 10.06, 45.42], [-2.65, 8.47, 44.82], [1.2, 3.46, 44.39], [-5.11, 7.93, 43.68], [-2.71, 6.23, 43.18], [2.98, 4.5, 42.45], [-2.98, 8.71, 41.87], [0.81, 6.04, 41.6], [-5.62, 8.28, 40.87], [-1.78, 5.58, 40.64], [0.82, 3.75, 40.04], [-2.04, 8.04, 39.37], [0.3, 6.4, 38.77], [2.63, 4.75, 38.17], [-2.38, 5.99, 37.51], [2.38, 7.22, 36.9], [-4.53, 7.52, 36.6], [-0.2, 6.76, 35.94], [-5.05, 10.13, 35.68], [-2.31, 8.35, 35.05], [1.17, 3.5, 34.34], [-5.08, 7.92, 33.82], [-2.74, 6.26, 33.21], [-5.28, 10.52, 32.8], [-3.19, 8.62, 31.87], [-5.83, 8.48, 31.04], [-2.44, 10.61, 46.6], [-7.06, 7.01, 45.42], [-4.81, 5.42, 44.82], [3.36, 6.52, 44.39], [-2.95, 10.99, 43.68], [-0.55, 9.28, 43.18], [0.82, 1.44, 42.45], [-5.14, 5.66, 41.87], [-1.35, 2.98, 41.6], [-3.46, 11.34, 40.87], [0.38, 8.63, 40.64], [2.98, 6.8, 40.04], [-4.2, 4.99, 39.37], [-1.86, 3.34, 38.77], [0.47, 1.7, 38.17], [-0.22, 9.05, 37.51], [0.22, 4.17, 36.9], [-2.43, 10.61, 36.67], [-2.38, 3.69, 35.94], [-7.18, 7.15, 35.67], [-4.57, 5.15, 35.06], [3.32, 6.55, 34.44], [-2.89, 10.93, 33.87], [-0.65, 9.36, 33.0], [-7.57, 7.23, 32.83], [-5.12, 5.89, 31.92], [-3.33, 11.26, 30.98]], "largest_force_eV_per_A": 0.064}, "run_times": ["structure search with the learned potential PET-MAD and D3 (120 atoms): 247 s on 16 vCPUs (AMD EPYC).", "r²SCAN+rVV10 potentials and edges of a bulk crystal in our DFT code (2 atoms): 4 s on 16 vCPUs (AMD EPYC).", "HSE06 band edges of a bulk crystal in our DFT code (2 atoms): 8 s on 16 vCPUs (AMD EPYC).", "r²SCAN+rVV10 relaxation of a slab in our DFT code, 3 runs (54 to 120 atoms): 47 to 678 s each on 16 vCPUs (AMD EPYC, Intel Xeon).", "r²SCAN+rVV10 single point of a slab in our DFT code, 3 runs (54 to 120 atoms): 54 to 418 s each on 16 vCPUs (AMD EPYC, Intel Xeon)."]}